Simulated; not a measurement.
{"formula": "GeAsTe3", "space_group": "P-31m", "property": "Seebeck coefficient against doping and temperature", "of": {"carriers": "electrons"}, "method": {"name": "Boltzmann equation at a constant relaxation time, on r²SCAN's bands with spin–orbit coupling and without rVV10", "program": "The DFT code and BoltzTraP2 26.3.1", "known_error": "In our tests on 18 doped crystals with gaps under 1 eV in r²SCAN, it missed 76 measured coefficients by 24 μV/K in the median, and nine in ten by under 100."}, "notes": ["The undoped values hang on the gap, and the coefficient above all on the assumption that electrons and holes have the same relaxation time. At 300 K they hold only for a perfect crystal, since a real one's defects can outnumber so few carriers.", "Each mass is that of one parabolic band with as many electrons and the same conductivity or Seebeck coefficient. Those are of the electrons alone, and count the undoped crystal's own among them.", "The values without an axis are for grains of all orientations side by side.", "While one sign of carrier conducts, the coefficient depends on how the relaxation time changes with energy, and not on its length. The second set of values has scattering in proportion to the density of states, which in doped crystals missed measurements by more, nearly always falling short, and sometimes had the wrong sign.", "Doping only moves the Fermi level in the static crystal's bands, which is crude at 10²¹ per cm³. Phonon drag and polarons are left out, and whether the crystal can be so doped or so heated isn't calculated."], "caution": "Some of these results are doubtful; see the notes after them.", "structure": {"cell": {"a": 7.033, "c": 7.112}, "sites": [["Ge", "2e", 0, 0, 0.1668], ["As", "2c", "1/3", "2/3", 0], ["Te", "6k", 0.355, 0, 0.2624]], "relaxed_in": "r²SCAN+rVV10", "starting_structure": "a guess, made by putting other elements into another crystal's structure, and relaxing or resizing it with learned potentials"}, "values": {"net_doping_per_cm3": [1e+18, 1e+19, 1e+20, 1e+21], "seebeck_coefficient_microvolt_per_K": {"300 K": [-258, -141, -64, -39], "600 K": [-255, -251, -134, -68], "900 K": [-109, -212, -194, -93]}, "seebeck_coefficient_with_scattering_by_density_of_states_microvolt_per_K": {"300 K": [-147, -10, -4, 10], "600 K": [-226, -100, -16, 20], "900 K": [-169, -146, -45, 20]}, "seebeck_coefficient_by_axis_microvolt_per_K": {"a": {"300 K": [-252, -134, -62, -39], "600 K": [-265, -244, -131, -67], "900 K": [-123, -217, -191, -91]}, "c": {"300 K": [-298, -173, -70, -37], "600 K": [-216, -276, -143, -70], "900 K": [-66, -197, -204, -99]}}, "conductivity_over_relaxation_time_1e18_per_ohm_m_s": {"300 K": [0.25, 1.8, 11, 61], "600 K": [0.3, 1.4, 10, 56], "900 K": [1.3, 1.7, 8.5, 49]}, "conductivity_over_relaxation_time_by_axis_1e18_per_ohm_m_s": {"a": {"300 K": [0.32, 2.3, 13, 70], "600 K": [0.36, 1.7, 12, 63], "900 K": [1.4, 2.0, 9.8, 55]}, "c": {"300 K": [0.1, 0.98, 7.7, 44], "600 K": [0.18, 0.86, 7.0, 41], "900 K": [0.92, 1.2, 6.0, 36]}}, "undoped_seebeck_coefficient_microvolt_per_K": {"300 K": -343, "600 K": -156, "900 K": -92}, "undoped_seebeck_coefficient_with_scattering_by_density_of_states_microvolt_per_K": {"300 K": -526, "600 K": -254, "900 K": -171}, "undoped_seebeck_coefficient_by_axis_microvolt_per_K": {"a": {"300 K": -388, "600 K": -180, "900 K": -107}, "c": {"300 K": -111, "600 K": -69, "900 K": -46}}, "undoped_conductivity_over_relaxation_time_1e18_per_ohm_m_s": {"300 K": 0.0033, "600 K": 0.23, "900 K": 1.2}, "undoped_conductivity_over_relaxation_time_by_axis_1e18_per_ohm_m_s": {"a": {"300 K": 0.0041, "600 K": 0.27, "900 K": 1.4}, "c": {"300 K": 0.0016, "600 K": 0.15, "900 K": 0.91}}, "undoped_carriers_of_each_sign_per_cm3": {"300 K": 1e+16, "600 K": 1.1e+18, "900 K": 8e+18}, "fermi_level_above_the_conduction_band_bottom_eV": {"300 K": [0.01, 0.09, 0.23, 0.48], "600 K": [-0.07, 0.03, 0.2, 0.45], "900 K": [-0.07, -0.03, 0.15, 0.42]}, "conductivity_mass_in_electron_masses": {"300 K": [0.11, 0.15, 0.25, 0.46], "600 K": [0.18, 0.2, 0.28, 0.51], "900 K": [0.27, 0.27, 0.33, 0.57]}, "seebeck_mass_in_electron_masses": {"300 K": [0.16, 0.26, 0.47, 1.3], "600 K": [0.31, 0.36, 0.56, 1.2], "900 K": [0.51, 0.52, 0.67, 1.1]}, "highest_power_factor_over_relaxation_time_1e10_W_per_m_K2_s": {"300 K": 9.8, "600 K": 28, "900 K": 46}, "doping_at_that_power_factor_per_cm3": {"300 K": 8e+20, "600 K": 7e+20, "900 K": 6e+20}, "seebeck_coefficient_at_that_power_factor_microvolt_per_K": {"300 K": -43, "600 K": -81, "900 K": -116}, "with_a_coefficient_of_at_least_100_microvolt_per_K": {"highest_power_factor_over_relaxation_time_1e10_W_per_m_K2_s": {"300 K": 4.4, "600 K": 25}, "doping_at_that_power_factor_per_cm3": {"300 K": 3e+19, "600 K": 3e+20}, "seebeck_coefficient_at_that_power_factor_microvolt_per_K": {"300 K": -100, "600 K": -100}}, "gap_of_these_bands_eV": 0.34}, "ground_state": {"method": "r²SCAN+rVV10", "program": "dft", "energy_above_hull_meV_per_atom": 15, "magnetic_order": "none"}, "notes_on_the_results": {"notes": ["The undoped crystal's own electrons and holes change the coefficient by 10 μV/K or more up to 10¹⁸ per cm³ at 600 K and up to 10¹⁹ at 900 K, and the second set's often at heavier doping and lower temperature too. Those values hang on the gap, and on giving electrons and holes the same relaxation time. r²SCAN usually makes a gap too narrow. HSE06 gives these bands a gap of 0.53 eV.", "The bands have a gap of 0.34 eV, against a gap of 0.44 eV without spin–orbit coupling.", "Within 0.3 eV of their bottom, the conduction bands have minima at A (one valley) and at a point near k = (0.33, 0.33, 0.05) (2 valleys, 0.08 eV higher). Here k is in the reciprocal axes of the conventional cell. Valleys with a barrier of under 15 meV between them count as one. Where two bands cross, the interpolation can make the crossing look like a valley.", "The sums count the calculated bands' states within 1.2 eV of the band edges, with BoltzTraP2's limit on the Fermi function's argument (fd._FD_XMAX) set to 60. For the second set, our script finds the mean squared velocity at each energy in bins of 0.005 meV, on up to eight randomly shifted k-meshes.", "BoltzTraP2 interpolated the bands from 322 k-points that symmetry leaves distinct, and misses further points near the edges by about 1 meV. As a check, the sums were repeated with those further points in the interpolation, with other random shifts. That changes the given tables of Seebeck coefficients and conductivities by 1% or less, with a coefficient's size taken as at least 86 μV/K and at most 500.", "The highest power factor is sought among the dopings of 10¹⁷ to 10²¹ per cm³ that give the coefficient the carriers' own sign, and leave the Fermi level within 0.5 eV of the gap. At 300 and 600 K its coefficient is under 100 μV/K in size, so the carriers' own conduction of heat would leave a poor thermoelectric.", "The remaining notes are on the crystal's structure and ground state.", "In r²SCAN+rVV10, a gap as narrow as this crystal's is often half the real one, or less."]}, "run_times": {"this_property": ["r²SCAN single point, 2 runs (10 atoms): 7 s (4×4×4 k-mesh) and 9 s (150 k-points) on 4 vCPUs (AMD EPYC).", "r²SCAN single point with band energies (10 atoms, 81 k-points, bands at 66 k-points): 8 s on 16 vCPUs (AMD EPYC).", "r²SCAN single point with band energies, 4 runs (10 atoms, 81 k-points): from 9 s to 11 s (both of those: bands at 21 k-points) on 4 vCPUs (AMD EPYC), summing to 39 s.", "r²SCAN+SOC single point with band energies, 4 runs (10 atoms, 4×4×4 k-mesh): from 17 s (bands at 24 k-points) to 77 s (bands at 199 k-points) on 16 vCPUs (AMD EPYC), summing to 2.5 min.", "BoltzTraP2, band interpolation and Boltzmann transport, 2 runs (10 atoms, 9 bands): 17 s (354 irreducible k-points) and 19 s (322 irreducible k-points) on 4 vCPUs (AMD EPYC).", "BoltzTraP2, band interpolation and search for valleys (10 atoms, 9 bands, 322 irreducible k-points): 7 s on 4 vCPUs (AMD EPYC).", "Together these used 49 vCPU-minutes."]}}